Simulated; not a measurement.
{"series": "B at the Σ13 (510)[001] symmetric tilt boundary of bcc metals", "what_changes": "the host", "about": "These values are gathered from the members' own records, and the series may have further members that aren't given here. A pair of members is compared in the methods that have both. The methods disagree on it if two put it in opposite orders, each by more than any stated margin, and it's otherwise too close to tell if one is within that margin. Signs are counted likewise. A percentage is null where the mean size is within the margin. Agreement between methods doesn't show that they're right.", "quantities": [{"quantity": "segregation energy, in eV: the guest's lowest form at the boundary less its lowest in the bulk, so negative where it's bound", "methods_and_checks": ["r²SCAN relaxations, from a learned potential's search, with the other methods as single points on those structures, scaled to their own lattices. They're at 0 K, with one guest in a small periodic cell. In our tests on 14 cases in metals, twice the area moved the lowest segregation energy by 0.04 eV on average (6% of the mean size, and at most 0.20 eV), and the change in the work of separation by 0.05 eV on average (5% of the mean size, and at most 0.39 eV). Harder searches on other potentials found a form over 0.05 eV lower, in the bulk or at the boundary, in none of 40 random cases, and on the faces in 1 of 40. This sort missed its lab check, of segregation energies in metals. Differences between guests' enthalpies in one metal were off by 0.43 eV, or 139% of their measured size. The median of three of our higher-energy boundaries stood for a polycrystal. Ours is the lowest site's energy at 0 K, while a measurement is made hot, and averages over many sites."], "members": [{"member": "Mo", "r²SCAN": -3.96, "PBEsol": -3.95, "RPBE": -3.63}, {"member": "W", "r²SCAN": -4.81, "PBEsol": -4.68, "RPBE": -4.37}], "agreement": {"margin": 0.05, "all methods": {"on_each_member's_sign": {"agree": 2, "disagree": 0}, "on_each_pair's_order": {"agree": 1, "disagree": 0}}, "PBEsol against r²SCAN": {"on_each_member's_sign": {"agree": 2, "disagree": 0}, "on_each_pair's_order": {"agree": 1, "disagree": 0}, "mean_difference": 0.07, "mean_absolute_difference_as_percent_of_the_mean_size": 1.6, "mean_absolute_difference_in_changes_between_members_as_percent_of_their_mean_size": 14.1}, "RPBE against r²SCAN": {"on_each_member's_sign": {"agree": 2, "disagree": 0}, "on_each_pair's_order": {"agree": 1, "disagree": 0}, "mean_difference": 0.385, "mean_absolute_difference_as_percent_of_the_mean_size": 8.8, "mean_absolute_difference_in_changes_between_members_as_percent_of_their_mean_size": 12.9}}}, {"quantity": "change in the ideal work of separation, in eV for each guest, when the boundary is parted into two free faces, with the guest in its lowest form on or just under either face", "methods_and_checks": ["r²SCAN relaxations, from a learned potential's search, with the other methods as single points on those structures, scaled to their own lattices. They're at 0 K, with one guest in a small periodic cell. In our tests on 14 cases in metals, twice the area moved the lowest segregation energy by 0.04 eV on average (6% of the mean size, and at most 0.20 eV), and the change in the work of separation by 0.05 eV on average (5% of the mean size, and at most 0.39 eV). Harder searches on other potentials found a form over 0.05 eV lower, in the bulk or at the boundary, in none of 40 random cases, and on the faces in 1 of 40. This sort passed its lab check, of the sign of a guest's effect on cohesion in metals. Most of those measurements are loose, and the size of the change is unchecked."], "members": [{"member": "Mo", "r²SCAN": 0.8, "PBEsol": 0.9, "RPBE": 0.81}, {"member": "W", "note": "The host's moves on the faces count from a stored cell, which moves by up to 0.3 Å with no guest.", "r²SCAN": 0.71, "PBEsol": 0.72, "RPBE": 0.65}], "agreement": {"margin": 0.05, "all methods": {"on_each_member's_sign": {"agree": 2, "disagree": 0}, "on_each_pair's_order": {"agree": 1, "disagree": 0}}, "PBEsol against r²SCAN": {"on_each_member's_sign": {"agree": 2, "disagree": 0}, "on_each_pair's_order": {"agree": 1, "disagree": 0}, "mean_difference": 0.055, "mean_absolute_difference_as_percent_of_the_mean_size": 7.3, "mean_absolute_difference_in_changes_between_members_as_percent_of_their_mean_size": 100.0}, "RPBE against r²SCAN": {"on_each_member's_sign": {"agree": 2, "disagree": 0}, "on_each_pair's_order": {"agree": 1, "disagree": 0}, "mean_difference": -0.025, "mean_absolute_difference_as_percent_of_the_mean_size": 4.6, "mean_absolute_difference_in_changes_between_members_as_percent_of_their_mean_size": 77.8}}}]}